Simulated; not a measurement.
{"formula": "Ac2Be2SiO7", "space_group": "P-42_1m", "property": "band gap", "method": {"name": "HSE06, without phonons or spin–orbit coupling, but for the values that name the coupling", "program": "dft", "known_error": "In our tests on crystals other than halides to which it gave 4 to 6 eV, HSE06 missed 14 measured band gaps by 0.4 eV on average, nearly always too narrow, and 28 edges of absorption by as much, either way."}, "notes": ["The change that spin–orbit coupling makes to the gap is from HSE06 made self-consistent with it."], "values": {"band_gap_eV": 5.85, "gap_type": "direct", "valence_top_at": "Γ", "conduction_bottom_at": "Γ", "least_direct_gap_eV": 5.85, "band_gap_with_spin_orbit_eV": 5.76, "least_direct_gap_with_spin_orbit_eV": 5.76}, "structure": {"cell": {"a": 7.737, "c": 5.056}, "sites": [["Be", "4e", 0.1312, 0.6312, 0.0283], ["Ac", "4e", 0.3364, 0.8364, 0.4942], ["Si", "2a", 0, 0, 0], ["O", "2c", 0, 0.5, 0.1564], ["O", "4e", 0.1396, 0.6396, 0.7191], ["O", "8f", 0.0715, 0.8354, 0.1771]], "relaxed_in": "r²SCAN", "starting_structure": "a guess, made by putting other elements into another crystal's structure, and relaxing or resizing it with learned potentials"}, "ground_state": {"method": "r²SCAN", "program": "dft", "energy_above_hull_meV_per_atom": 28, "band_gap_eV": 4.9, "band_gap_with_spin_orbit_eV": 4.82, "magnetic_order": "none"}, "run_times": {"this_property": ["HSE06 single point with band energies (24 atoms, 16 k-points, bands at 1 k-point): 27 s on 16 vCPUs (Intel Xeon).", "HSE06 single point (24 atoms, 16 k-points): 29 s on 16 vCPUs (Intel Xeon).", "HSE06+SOC single point (24 atoms, 16 k-points): 6.7 min on 32 vCPUs (Intel Xeon).", "Together these used 3.8 vCPU-hours."]}}